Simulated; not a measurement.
{"material": "Fd-3m LaMg₂(100) on C2/m BiSe₂(10-1)", "family": "metals on semiconductors and insulators", "design": {"substrate": "BiSe2", "film": "LaMg2", "fit": 1}, "method": "One abrupt interface between two stoichiometric slabs in vacuum, at 0 K, with the film strained to the substrate. Indices are on the axes of each space group's standard setting. Each crystal was relaxed beforehand in r²SCAN+rVV10 in VASP. The learned potential PET-MAD ranked its faces and endings, and with D3 chose the arrangement, and but for magnetic metals and some other magnets set the film's thinning and inner displacements and each slab's far face, which DFT holds as they are. r²SCAN+rVV10 in our DFT code (PAW, 480 eV, dipole correction) relaxed up to 6 Å on each side of the interface, and the same atoms of each slab alone, for up to three pairs of endings. The values are those of the pair with the highest work of separation less the cost of its two cuts, which is the potential's less what the bare slabs gain in DFT. Band edges are those of the unstrained bulk crystals in HSE06, plus any spin–orbit shift, lined up by the atoms' potentials in each slab's middle, and followed to the interface along any field there. The spin–orbit shifts of BiSe₂ are HSE06's own, on that build. They're how far the whole zone's edges move, against the mean potential, when the coupling is turned on.", "check_against_measurements": {"summary": "The barriers were compared with published measurements on 249 pairs, whatever face was measured and with a pair's two barriers related by its measured gap, and were 0.45 eV off for electrons and 0.53 for holes (root mean square), with the largest misses on wide gaps. Their differences between two substrates under one metal beat predicting none, though for electrons only narrowly without the gaps of over 5 eV, but those between two metals on one substrate didn't: they were 0.44 eV off against 0.38, though 70% of those measured at 0.2 eV or more had the right sign. The works were compared with those of 62 pairs, mostly from liquid drops on ceramics or glass and then raised by 28% (the median by which the solid metals' calculated surface energies exceed their liquids' measured surface tensions), and were 0.76 J/m² too high on average, most of all on nitrides, SiC and diamond, and their differences were worse than predicting none (1.04 against 0.54 J/m²). The dipole is unchecked. Where two metals' barriers were calculated to differ by 0.65 eV or more, the measured difference was typically a third of that, so a ranking of metals is the calculation's, and may not hold in real contacts. The 25 electron barriers that were calculated at 0.6 eV or less, with 1.5 eV or more for holes, were 0.5 eV too low on average. About a fifth of the library was added after this comparison: most of its magnets, ordered alloys and semimetals, every crystal of over 24 atoms, and those with Pr, Nd or a noble gas. Eleven electron barriers with those metals, seven of them Cr's, were then 0.77 eV off, or 0.43 without Cr on BN, which was 2.2 eV too low. Three more were stopped unfinished.", "properties": {"electron barrier": {"bar": "missed, with an error in a change of substrate of 0.63 eV, against a bar of 0.40 and 1.31 for predicting no change", "least_change_taken_as_resolved": "0.65 eV"}, "hole barrier": {"bar": "missed, with an error in a change of substrate of 0.80 eV, against a bar of 0.40 and 1.71 for predicting no change", "least_change_taken_as_resolved": "0.8 eV"}}, "failed": {"a barrier's change between two metals on one substrate": "an error of 0.44 eV, against a bar of 0.40 and 0.38 for predicting no change", "work of separation": "an error in a change of 1.04 J/m², against a bar of 0.45 and 0.54 for predicting no change"}}, "known_limit": "Against measurements of liquid metals on crystals with a gap, this method's works of separation did worse than predicting no change. They are those of ideal, clean faces, and can be many times the measured ones, above all on diamond, SiC and nitrides. Our DFT code often warns that a k-mesh, which is shifted off Γ, lacks the crystal's symmetry. For 107 bulk crystals with that warning, the HSE06 gaps were within 0.1 eV of VASP's. Its effect on the slabs is untested.", "warnings": ["Nothing tests how far the two crystals would react in time, or whether this interface could be grown. Other faces, endings or oxygen contents can give very different values."], "caution": "Some of these results are doubtful; see the notes after them.", "substrate": {"formula": "BiSe2", "space_group": "C2/m", "lattice_lengths_A": [16.756, 4.162, 12.138], "face": "(10-1)", "cells_in_the_ending": 1, "outer_planes_before_relaxing": "Bi, Se at 0.4 Å, Se at 1.0 Å, BiSe at 1.4 Å", "on_the_relaxed_bare_face": "each element's outermost atom lies at a depth of 0.0 Å for Se and 0.7 Å for Bi", "hse06_gap_eV": 0.7, "r2scan_rvv10_gap_without_spin_orbit_coupling_eV": 1.05, "spin_orbit_coupling_included": true, "bare_ionisation_energy_eV": 5.68, "bare_electron_affinity_eV": 4.98}, "film": {"formula": "LaMg2", "space_group": "Fd-3m", "lattice_lengths_A": [8.759, 8.759, 8.759], "face": "(100)", "cells_in_the_ending": 1, "outer_planes_before_relaxing": "Mg₂, La at 1.1 Å, Mg₂ at 2.2 Å", "on_the_relaxed_bare_face": "each element's outermost atom lies at a depth of 0.0 Å for Mg and 1.0 Å for La", "note": "The lattice lengths are the unstrained crystal's, and the bare levels the strained film's.", "bare_work_function_eV": 3.55}, "fit": "3 cells of LaMg₂(100) on 2 of BiSe₂(10-1), with [001] along [010], in 112.0 Å² and 150 atoms; the film is strained by +2.4% and −5.0% in the plane and +1.0% along its normal", "values": {"electron_barrier_eV": 0.11, "hole_barrier_eV": 0.6, "work_of_separation_J_per_m2": 2.8, "shortest_distance_across_A": 2.47, "interface_dipole_eV": -1.54}, "standard_errors": {}, "definitions": {"electron_barrier_eV": "The substrate's conduction edge less the Fermi level.", "hole_barrier_eV": "The Fermi level less the substrate's valence edge.", "work_of_separation_J_per_m2": "The energy to part the interface into two relaxed slabs, with the film still strained.", "shortest_distance_across_A": "The shortest distance between an atom of the substrate and one of the film.", "interface_dipole_eV": "How far joining raises the film's levels against the substrate's, from where a common vacuum level puts them."}, "search": ["the learned potential PET-MAD, with D3's dispersion, relaxed 32 placings of 3 pairs of endings, and has a work of separation of 2.56 J/m² for this one", "BiSe₂ ends, before relaxing and in one cell of its face, in Bi, Se at 0.4 Å, Se at 1.0 Å, BiSe at 1.4 Å", "LaMg₂ ends, before relaxing and in one cell of its face, in Mg₂, La at 1.1 Å, Mg₂ at 2.2 Å"], "other_endings": [], "bonding": "shortest distance across 2.47 Å (Mg–Se, the film's atom first); contacts within 1.17 times their covalent radii and 0.7 Å of both atoms' shortest: Mg–Se 14.3 per nm² at 2.47–2.72 Å, La–Se 7.1 per nm² at 2.80–3.19 Å, Mg–Bi 5.4 per nm² at 2.91–3.14 Å, La–Bi 1.8 per nm² at 3.29–3.37 Å", "structure": {"cell_A": [[-8.324, 0.0, 0.0], [-4.162, -13.454, 0.0], [0.0, 0.0, 50.4]], "symbols": "Bi Se Se Bi Se Se Se Se Bi Se Se Bi Bi Se Se Bi Se Se Se Se Bi Se Se Bi Bi Se Se Bi Se Se Se Se Bi Se Se Bi Bi Se Se Bi Se Se Se Se Bi Se Se Bi Bi Se Se Bi Se Se Se Se Bi Se Se Bi Bi Se Se Bi Se Se Se Se Bi Se Se Bi Bi Se Se Bi Se Se Se Se Bi Se Se Bi Bi Se Se Bi Se Se Se Se Bi Se Se Bi La Mg Mg La Mg Mg La Mg Mg La Mg Mg La Mg Mg La Mg Mg La Mg Mg La Mg Mg La Mg Mg La Mg Mg La Mg Mg La Mg Mg La Mg Mg La Mg Mg La Mg Mg La Mg Mg La Mg Mg La Mg Mg", "substrate_atoms": 96, "positions_from_the_learned_potential_A": [[-8.31, -12.2, 7.35], [-4.17, -7.85, 6.97], [-8.34, -1.2, 7.98], [-6.26, -6.87, 8.53], [-8.33, -4.65, 8.5], [-6.23, -11.89, 9.21], [-6.24, -9.7, 10.07], [-4.16, -3.79, 10.71], [-6.25, -1.66, 10.77], [-8.32, -7.14, 11.24], [-8.32, -13.23, 11.79], [-8.32, -9.69, 12.17], [-6.24, -6.07, 13.04], [-6.24, -2.55, 13.42], [-6.24, -8.63, 13.99], [-4.16, -0.71, 14.35], [-6.24, -12.01, 14.46], [-4.16, -6.04, 15.13], [-8.32, -3.88, 16.09], [-6.24, -11.37, 16.76], [-8.32, -9.21, 16.87], [-6.24, -1.29, 17.23], [-6.24, -7.37, 17.8], [-6.24, -3.84, 18.18], [-8.32, -0.23, 19.05], [-4.16, -10.16, 19.43], [-8.32, -2.79, 20.0], [-6.24, -8.32, 20.36], [-8.32, -6.16, 20.47], [-6.24, -0.19, 21.14], [-6.24, -11.49, 22.09], [-4.16, -5.52, 22.76], [-6.24, -3.36, 22.87], [-8.32, -8.9, 23.23], [-8.32, -1.53, 23.8], [-8.32, -11.46, 24.18], [-6.24, -7.63, 25.13], [-6.31, -4.31, 25.4], [-6.2, -10.32, 25.95], [-4.24, -2.56, 26.35], [-6.34, -0.38, 26.54], [-4.24, -7.46, 27.13], [-9.96, -6.57, 29.93], [-7.93, -13.35, 30.03], [-10.02, -11.15, 29.69], [-5.83, -2.81, 29.95], [-8.14, -9.59, 31.49], [-7.42, -5.33, 28.61], [-4.15, -12.2, 7.35], [-8.33, -7.85, 6.97], [-4.17, -1.2, 7.98], [-10.42, -6.87, 8.53], [-4.17, -4.65, 8.5], [-10.4, -11.89, 9.21], [-10.4, -9.7, 10.07], [-8.32, -3.79, 10.71], [-2.08, -1.66, 10.77], [-4.16, -7.14, 11.24], [-4.16, -13.23, 11.79], [-4.16, -9.69, 12.17], [-2.08, -6.07, 13.04], [-2.08, -2.55, 13.42], [-10.41, -8.63, 13.99], [-8.32, -0.71, 14.35], [-10.41, -12.01, 14.46], [-8.32, -6.04, 15.13], [-4.16, -3.88, 16.09], [-10.41, -11.37, 16.76], [-4.16, -9.21, 16.87], [-2.08, -1.29, 17.23], [-10.41, -7.37, 17.8], [-2.08, -3.84, 18.18], [-4.16, -0.23, 19.05], [-8.32, -10.16, 19.43], [-4.16, -2.79, 20.0], [-10.41, -8.32, 20.36], [-4.16, -6.16, 20.47], [-2.08, -0.19, 21.14], [-10.41, -11.49, 22.09], [-8.32, -5.52, 22.76], [-2.08, -3.36, 22.87], [-4.16, -8.9, 23.23], [-4.16, -1.53, 23.8], [-4.16, -11.46, 24.18], [-10.38, -7.89, 25.01], [-2.13, -4.33, 25.44], [-10.42, -10.39, 26.04], [-8.4, -2.41, 26.34], [-2.15, -0.33, 26.42], [-8.14, -7.53, 27.15], [-4.64, -5.39, 28.16], [-11.66, -13.21, 28.68], [-5.93, -11.97, 28.31], [-1.19, -2.35, 31.36], [-4.0, -9.51, 29.87], [-5.01, -6.11, 31.51], [-9.07, -5.9, 43.43], [-8.08, -9.25, 42.65], [-5.91, -7.06, 42.65], [-6.99, -3.67, 41.57], [-8.03, -7.02, 40.43], [-1.79, -4.79, 40.43], [-4.92, -5.9, 39.31], [-8.03, -4.78, 38.25], [-10.11, -7.03, 38.25], [-6.99, -8.15, 37.14], [-8.05, -2.55, 35.98], [-5.96, -4.76, 36.06], [-9.07, -5.9, 35.09], [-7.93, -9.2, 34.08], [-5.95, -7.08, 34.09], [-6.98, -3.67, 32.48], [-7.89, -6.88, 31.45], [-1.87, -4.86, 31.74], [-4.91, -10.39, 43.43], [-8.08, -0.28, 42.65], [-10.07, -11.54, 42.65], [-2.83, -8.15, 41.57], [-3.87, -11.51, 40.43], [-5.96, -9.27, 40.43], [-9.08, -10.39, 39.31], [-3.87, -9.27, 38.25], [-5.95, -11.51, 38.25], [-11.16, -12.63, 37.14], [-3.83, -7.04, 36.08], [-10.12, -9.26, 36.02], [-4.81, -10.5, 35.03], [-7.98, -0.3, 33.79], [-10.15, -11.55, 33.87], [-2.58, -8.19, 32.28], [-3.89, -11.5, 31.72], [-5.66, -9.15, 31.81], [-4.91, -1.42, 43.43], [-3.92, -4.76, 42.65], [-1.75, -2.57, 42.65], [-6.99, -12.63, 41.57], [-3.87, -2.54, 40.43], [-5.96, -0.3, 40.43], [-0.75, -1.42, 39.31], [-3.87, -0.3, 38.25], [-5.95, -2.54, 38.25], [-2.83, -3.66, 37.14], [-8.03, -11.52, 36.02], [-1.8, -0.31, 35.98], [-4.99, -1.35, 34.97], [-3.88, -4.77, 33.97], [-1.94, -2.54, 33.92], [-7.05, -12.44, 32.61], [-3.82, -2.23, 31.43], [-6.26, -0.47, 31.08]], "relaxed_positions_A": [[-8.31, -12.2, 7.35], [-4.17, -7.85, 6.97], [-8.34, -1.2, 7.98], [-6.26, -6.87, 8.53], [-8.33, -4.65, 8.5], [-6.23, -11.89, 9.21], [-6.24, -9.7, 10.07], [-4.16, -3.79, 10.71], [-6.25, -1.66, 10.77], [-8.32, -7.14, 11.24], [-8.32, -13.23, 11.79], [-8.32, -9.69, 12.17], [-6.24, -6.07, 13.04], [-6.24, -2.55, 13.42], [-6.24, -8.63, 13.99], [-4.16, -0.71, 14.35], [-6.24, -12.01, 14.46], [-4.16, -6.04, 15.13], [-8.32, -3.88, 16.09], [-6.24, -11.37, 16.76], [-8.32, -9.21, 16.87], [-6.24, -1.29, 17.23], [-6.24, -7.37, 17.8], [-6.24, -3.84, 18.18], [-8.32, -0.23, 19.05], [-4.16, -10.16, 19.43], [-8.32, -2.79, 20.0], [-6.24, -8.32, 20.36], [-8.32, -6.16, 20.47], [-6.24, -0.19, 21.14], [-6.24, -11.49, 22.09], [-4.16, -5.52, 22.76], [-6.24, -3.36, 22.87], [-8.32, -8.9, 23.23], [-8.32, -1.53, 23.8], [-8.32, -11.46, 24.18], [-6.22, -7.62, 25.0], [-6.25, -4.29, 25.41], [-6.19, -10.3, 25.91], [-4.21, -2.56, 26.35], [-6.25, -0.28, 26.41], [-4.21, -7.4, 27.08], [-10.03, -6.76, 29.86], [-8.24, -13.46, 30.01], [-10.84, -11.75, 28.23], [-6.16, -2.85, 29.96], [-8.22, -9.76, 31.37], [-7.52, -5.39, 28.57], [-4.15, -12.2, 7.35], [-8.33, -7.85, 6.97], [-4.17, -1.2, 7.98], [-10.42, -6.87, 8.53], [-4.17, -4.65, 8.5], [-10.4, -11.89, 9.21], [-10.4, -9.7, 10.07], [-8.32, -3.79, 10.71], [-2.08, -1.66, 10.77], [-4.16, -7.14, 11.24], [-4.16, -13.23, 11.79], [-4.16, -9.69, 12.17], [-2.08, -6.07, 13.04], [-2.08, -2.55, 13.42], [-10.41, -8.63, 13.99], [-8.32, -0.71, 14.35], [-10.41, -12.01, 14.46], [-8.32, -6.04, 15.13], [-4.16, -3.88, 16.09], [-10.41, -11.37, 16.76], [-4.16, -9.21, 16.87], [-2.08, -1.29, 17.23], [-10.41, -7.37, 17.8], [-2.08, -3.84, 18.18], [-4.16, -0.23, 19.05], [-8.32, -10.16, 19.43], [-4.16, -2.79, 20.0], [-10.41, -8.32, 20.36], [-4.16, -6.16, 20.47], [-2.08, -0.19, 21.14], [-10.41, -11.49, 22.09], [-8.32, -5.52, 22.76], [-2.08, -3.36, 22.87], [-4.16, -8.9, 23.23], [-4.16, -1.53, 23.8], [-4.16, -11.46, 24.18], [-10.36, -7.51, 25.04], [-2.07, -4.29, 25.48], [-10.45, -10.24, 25.94], [-8.32, -2.23, 26.4], [-2.05, -0.31, 26.56], [-8.19, -7.57, 27.01], [-4.65, -5.35, 28.17], [-12.78, -13.32, 30.68], [-5.6, -11.77, 28.31], [-1.42, -2.86, 31.18], [-3.9, -9.52, 29.99], [-5.07, -6.14, 31.55], [-9.12, -5.98, 43.55], [-8.13, -9.33, 42.76], [-5.96, -7.14, 42.76], [-7.04, -3.75, 41.69], [-8.08, -7.1, 40.54], [-1.84, -4.87, 40.54], [-4.96, -5.98, 39.43], [-8.08, -4.86, 38.36], [-10.16, -7.11, 38.36], [-7.04, -8.23, 37.26], [-8.13, -2.64, 36.01], [-6.04, -4.82, 36.16], [-9.17, -6.02, 35.09], [-7.95, -9.35, 34.0], [-6.01, -7.14, 34.12], [-7.19, -3.8, 32.47], [-7.9, -7.07, 31.19], [-2.09, -5.17, 31.74], [-4.96, -10.47, 43.55], [-8.13, -0.36, 42.76], [-10.12, -11.62, 42.76], [-2.88, -8.23, 41.69], [-3.92, -11.59, 40.54], [-6.01, -9.35, 40.54], [-9.13, -10.47, 39.43], [-3.92, -9.35, 38.36], [-6.0, -11.59, 38.36], [-11.21, -12.71, 37.26], [-3.9, -7.12, 36.19], [-10.13, -9.33, 36.1], [-4.83, -10.52, 35.09], [-8.05, -0.35, 33.8], [-10.11, -11.66, 34.03], [-2.56, -8.27, 32.29], [-3.67, -11.27, 31.84], [-5.73, -9.15, 31.76], [-4.96, -1.5, 43.55], [-3.97, -4.84, 42.76], [-1.8, -2.65, 42.76], [-7.04, -12.72, 41.69], [-3.92, -2.62, 40.54], [-6.01, -0.38, 40.54], [-0.8, -1.5, 39.43], [-3.92, -0.38, 38.36], [-6.0, -2.62, 38.36], [-2.88, -3.74, 37.26], [-8.03, -11.6, 36.1], [-1.85, -0.37, 36.0], [-5.06, -1.42, 35.0], [-4.01, -4.8, 34.04], [-2.02, -2.59, 33.78], [-6.96, -12.45, 32.29], [-3.91, -2.4, 31.08], [-6.2, -0.56, 31.31]], "largest_force_eV_per_A": 0.059}, "notes_on_the_results": {"warnings": ["The joined cell has rearranged, moving an atom of Bi in BiSe₂ by 3.3 Å, and another search could end elsewhere.", "The crystals have begun to react or mix, and the values include that. These atoms have lost at least half of their shortest bonds to their own crystal, and are bonded to the other: 3 Se of BiSe₂ (from Se to Mg), 2 Se of BiSe₂ (from Bi to Mg) and 1 Bi of BiSe₂ (from Se to Mg).", "Alone, the slab of BiSe₂ has rearranged, moving an atom of Se by 2.8 Å. Its bare levels are that slab's, and the work is measured against it.", "The comparison with measurements had no search of the whole zone, and took every spin–orbit shift from r²SCAN, so it doesn't test how the edges of BiSe₂ are found here."]}, "run_times": ["structure search with the learned potential PET-MAD and D3 (150 atoms): 408 s on 16 vCPUs (AMD EPYC).", "r²SCAN+rVV10 potentials and edges of a bulk crystal in our DFT code (12 atoms): 14 s on 16 vCPUs (AMD EPYC).", "HSE06 band edges of a bulk crystal in our DFT code (12 atoms): 15 s on 16 vCPUs (AMD EPYC).", "r²SCAN+rVV10 relaxation of a slab in our DFT code, 3 runs (54 to 150 atoms): 73 to 1,193 s each on 16 vCPUs (AMD EPYC).", "r²SCAN+rVV10 single point of a slab in our DFT code (150 atoms): 325 s on 60 vCPUs (Intel Xeon).", "r²SCAN+rVV10 single point of a slab in our DFT code, 2 runs (54 to 96 atoms): 104 to 282 s each on 16 vCPUs (AMD EPYC).", "HSE06 band edges of BiSe₂, at listed points and over the zone, in our DFT code (12 atoms): 23 s on 16 vCPUs (AMD EPYC).", "HSE06 band edges of BiSe₂ over the zone, without and with spin–orbit coupling, each started from r²SCAN, in our DFT code (12 atoms): 514 s on 16 vCPUs (Intel Xeon)."]}